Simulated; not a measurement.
{"material": "Fddd TiSi₂(010) on Pmn2₁ Te₂SO₇(010)", "family": "metals on semiconductors and insulators", "design": {"substrate": "Te2SO7", "film": "TiSi2", "fit": 1}, "method": "One abrupt interface between two stoichiometric slabs in vacuum, at 0 K, with the film strained to the substrate. Indices are on the axes of each space group's standard setting. Each crystal was relaxed beforehand in r²SCAN+rVV10 in VASP. The learned potential PET-MAD ranked its faces and endings, and with D3 chose the arrangement, and but for magnetic metals and some other magnets set the film's thinning and inner displacements and each slab's far face, which DFT holds as they are. r²SCAN+rVV10 in our DFT code (PAW, 480 eV, dipole correction) relaxed up to 6 Å on each side of the interface, and the same atoms of each slab alone, for up to three pairs of endings. The values are those of the pair with the highest work of separation less the cost of its two cuts, which is the potential's less what the bare slabs gain in DFT. Band edges are those of the unstrained bulk crystals in HSE06, plus any spin–orbit shift from r²SCAN in VASP, lined up by the atoms' potentials in each slab's middle, and followed to the interface along any field there.", "check_against_measurements": {"summary": "The barriers were compared with published measurements on 249 pairs, whatever face was measured and with a pair's two barriers related by its measured gap, and were 0.45 eV off for electrons and 0.53 for holes (root mean square), with the largest misses on wide gaps. Their differences between two substrates under one metal beat predicting none, though for electrons only narrowly without the gaps of over 5 eV, but those between two metals on one substrate didn't: they were 0.44 eV off against 0.38, though 70% of those measured at 0.2 eV or more had the right sign. The works were compared with those of 62 pairs, mostly from liquid drops on ceramics or glass and then raised by 28% (the median by which the solid metals' calculated surface energies exceed their liquids' measured surface tensions), and were 0.76 J/m² too high on average, most of all on nitrides, SiC and diamond, and their differences were worse than predicting none (1.04 against 0.54 J/m²). The dipole is unchecked. Where two metals' barriers were calculated to differ by 0.65 eV or more, the measured difference was typically a third of that, so a ranking of metals is the calculation's, and may not hold in real contacts. The 25 electron barriers that were calculated at 0.6 eV or less, with 1.5 eV or more for holes, were 0.5 eV too low on average. About a fifth of the library was added after this comparison: most of its magnets, ordered alloys and semimetals, every crystal of over 24 atoms, and those with Pr, Nd or a noble gas. Eleven electron barriers with those metals, seven of them Cr's, were then 0.77 eV off, or 0.43 without Cr on BN, which was 2.2 eV too low. Three more were stopped unfinished.", "properties": {"electron barrier": {"bar": "missed, with an error in a change of substrate of 0.63 eV, against a bar of 0.40 and 1.31 for predicting no change", "least_change_taken_as_resolved": "0.65 eV"}, "hole barrier": {"bar": "missed, with an error in a change of substrate of 0.80 eV, against a bar of 0.40 and 1.71 for predicting no change", "least_change_taken_as_resolved": "0.8 eV"}}, "failed": {"a barrier's change between two metals on one substrate": "an error of 0.44 eV, against a bar of 0.40 and 0.38 for predicting no change", "work of separation": "an error in a change of 1.04 J/m², against a bar of 0.45 and 0.54 for predicting no change"}}, "known_limit": "Against measurements of liquid metals on crystals with a gap, this method's works of separation did worse than predicting no change. They are those of ideal, clean faces, and can be many times the measured ones, above all on diamond, SiC and nitrides.", "warnings": ["Nothing tests how far the two crystals would react in time, or whether this interface could be grown. Other faces, endings or oxygen contents can give very different values."], "caution": "Some of these results are doubtful; see the notes after them.", "substrate": {"formula": "Te2SO7", "space_group": "Pmn2_1", "lattice_lengths_A": [8.824, 6.931, 4.598], "face": "(010)", "cells_in_the_ending": 1, "outer_planes_before_relaxing": "O, SO₂ at 1.5 Å, O at 2.4 Å", "on_the_relaxed_bare_face": "each element's outermost atom lies at a depth of 0.0 Å for O, 1.3 Å for S and 3.3 Å for Te", "hse06_gap_eV": 4.83, "r2scan_rvv10_gap_without_spin_orbit_coupling_eV": 4.11, "spin_orbit_coupling_included": true, "bare_ionisation_energy_eV": 9.13, "bare_electron_affinity_eV": 4.31}, "film": {"formula": "TiSi2", "space_group": "Fddd", "lattice_lengths_A": [4.777, 8.226, 8.508], "face": "(010)", "cells_in_the_ending": 1, "outer_planes_before_relaxing": "Si, Ti at 0.7 Å, Si at 1.4 Å, Si at 2.1 Å", "on_the_relaxed_bare_face": "each element's outermost atom lies at a depth of 0.0 Å for Si and 0.6 Å for Ti", "note": "The lattice lengths are the unstrained crystal's, and the bare levels the strained film's.", "bare_work_function_eV": 4.28}, "fit": "2 cells of TiSi₂(010) on 1 of Te₂SO₇(010), with [100] along [001], in 40.6 Å² and 96 atoms; the film is strained by +3.7% and −3.8% in the plane and −0.1% along its normal", "values": {"electron_barrier_eV": 0.42, "hole_barrier_eV": 4.4, "work_of_separation_J_per_m2": 0.57, "shortest_distance_across_A": 2.02, "interface_dipole_eV": -0.45}, "standard_errors": {}, "definitions": {"electron_barrier_eV": "The substrate's conduction edge less the Fermi level.", "hole_barrier_eV": "The Fermi level less the substrate's valence edge.", "work_of_separation_J_per_m2": "The energy to part the interface into two relaxed slabs, with the film still strained.", "shortest_distance_across_A": "The shortest distance between an atom of the substrate and one of the film.", "interface_dipole_eV": "How far joining raises the film's levels against the substrate's, from where a common vacuum level puts them."}, "search": ["the learned potential PET-MAD, with D3's dispersion, relaxed 32 placings, and has a work of separation of 0.97 J/m² for this one", "Te₂SO₇ ends, before relaxing and in one cell of its face, in O, SO₂ at 1.5 Å, O at 2.4 Å", "TiSi₂ ends, before relaxing and in one cell of its face, in Si, Ti at 0.7 Å, Si at 1.4 Å, Si at 2.1 Å"], "other_endings": [], "bonding": "shortest distance across 2.02 Å (Ti–O, the film's atom first); contacts within 1.17 times their covalent radii and 0.7 Å of both atoms' shortest: Ti–O 2.5 per nm² at 2.02 Å", "structure": {"cell_A": [[4.598, 0.0, 0.0], [0.0, 8.824, 0.0], [0.0, 0.0, 50.4]], "symbols": "O S O O O Te Te O O O O O O Te Te O O O O S S O O O O Te Te O O O O O O Te Te O O O O S S O O O O Te Te O O O O O O Te Te O O O S O Si Ti Si Si Ti Si Si Ti Si Si Ti Si Si Ti Si Si Ti Si Si Ti Si Si Ti Si Si Ti Si Si Ti Si Si Ti Si Si Ti Si", "substrate_atoms": 60, "positions_from_the_learned_potential_A": [[0.32, 4.42, 7.35], [4.33, 4.42, 8.64], [3.46, 3.19, 8.86], [3.47, 5.64, 8.86], [0.73, 4.41, 9.77], [2.3, 2.67, 10.63], [2.3, 6.15, 10.63], [3.97, 1.97, 11.24], [3.97, 6.86, 11.25], [2.82, 4.41, 11.3], [0.51, 8.82, 12.59], [1.69, 2.4, 12.55], [1.68, 6.41, 12.56], [4.59, 1.78, 13.16], [4.59, 7.05, 13.16], [0.14, 4.41, 14.15], [3.02, 0.0, 14.28], [1.1, 1.22, 15.07], [1.1, 7.6, 15.07], [1.94, 0.0, 15.28], [4.24, 4.41, 15.52], [3.4, 3.19, 15.73], [3.4, 5.63, 15.73], [0.72, 4.41, 16.52], [2.43, 0.0, 16.65], [2.28, 2.64, 17.63], [2.28, 6.18, 17.63], [4.0, 2.09, 18.21], [4.0, 6.73, 18.21], [2.72, 4.41, 18.24], [0.42, 0.0, 19.5], [1.7, 2.32, 19.52], [1.7, 6.5, 19.52], [4.58, 1.77, 20.11], [4.58, 7.06, 20.11], [0.14, 4.41, 21.08], [3.02, 0.0, 21.21], [1.1, 1.22, 22.0], [1.1, 7.6, 22.0], [1.94, 0.0, 22.21], [4.24, 4.41, 22.45], [3.4, 3.19, 22.66], [3.4, 5.63, 22.66], [0.72, 4.41, 23.45], [2.43, 0.0, 23.6], [2.27, 2.64, 24.46], [2.27, 6.17, 24.48], [3.97, 2.0, 25.11], [3.97, 6.81, 25.12], [2.8, 4.4, 25.1], [0.53, 8.81, 26.46], [1.66, 2.43, 26.45], [1.65, 6.36, 26.46], [4.57, 1.77, 26.98], [4.57, 7.04, 27.0], [3.0, 8.81, 28.03], [1.13, 1.22, 28.94], [1.12, 7.6, 28.98], [1.95, 0.0, 29.07], [2.61, 0.01, 30.4], [1.54, 4.23, 43.05], [1.93, 6.96, 42.46], [3.22, 4.85, 41.58], [4.26, 7.01, 41.19], [0.85, 4.82, 40.43], [1.99, 7.01, 39.68], [3.14, 4.8, 39.1], [4.29, 7.01, 38.4], [0.84, 4.81, 37.68], [1.99, 7.01, 37.09], [3.15, 4.82, 36.36], [4.3, 7.01, 35.62], [0.85, 4.81, 35.08], [2.02, 7.0, 34.27], [3.13, 4.7, 33.69], [4.38, 7.19, 33.14], [0.8, 4.81, 32.31], [3.05, 5.97, 31.7], [3.84, 8.64, 43.05], [4.23, 2.54, 42.46], [0.92, 0.44, 41.58], [1.96, 2.6, 41.19], [3.14, 0.4, 40.43], [4.29, 2.6, 39.68], [0.84, 0.39, 39.1], [1.99, 2.6, 38.4], [3.14, 0.4, 37.68], [4.29, 2.6, 37.09], [0.84, 0.39, 36.34], [1.99, 2.6, 35.67], [3.14, 0.38, 35.08], [4.29, 2.58, 34.41], [0.87, 0.47, 33.51], [2.08, 2.64, 33.15], [3.13, 0.46, 32.24], [0.14, 2.36, 31.81]], "relaxed_positions_A": [[0.32, 4.42, 7.35], [4.33, 4.42, 8.64], [3.46, 3.19, 8.86], [3.47, 5.64, 8.86], [0.73, 4.41, 9.77], [2.3, 2.67, 10.63], [2.3, 6.15, 10.63], [3.97, 1.97, 11.24], [3.97, 6.86, 11.25], [2.82, 4.41, 11.3], [0.51, 8.82, 12.59], [1.69, 2.4, 12.55], [1.68, 6.41, 12.56], [4.59, 1.78, 13.16], [4.59, 7.05, 13.16], [0.14, 4.41, 14.15], [3.02, 0.0, 14.28], [1.1, 1.22, 15.07], [1.1, 7.6, 15.07], [1.94, 0.0, 15.28], [4.24, 4.41, 15.52], [3.4, 3.19, 15.73], [3.4, 5.63, 15.73], [0.72, 4.41, 16.52], [2.43, 0.0, 16.65], [2.28, 2.64, 17.63], [2.28, 6.18, 17.63], [4.0, 2.09, 18.21], [4.0, 6.73, 18.21], [2.72, 4.41, 18.24], [0.42, 0.0, 19.5], [1.7, 2.32, 19.52], [1.7, 6.5, 19.52], [4.58, 1.77, 20.11], [4.58, 7.06, 20.11], [0.14, 4.41, 21.08], [3.02, 0.0, 21.21], [1.1, 1.22, 22.0], [1.1, 7.6, 22.0], [1.94, 0.0, 22.21], [4.24, 4.41, 22.45], [3.4, 3.19, 22.66], [3.4, 5.63, 22.66], [0.72, 4.41, 23.45], [2.44, -0.0, 23.58], [2.29, 2.64, 24.57], [2.29, 6.19, 24.57], [4.01, 2.05, 25.17], [4.01, 6.77, 25.17], [2.77, 4.41, 25.15], [0.49, 8.82, 26.45], [1.71, 2.4, 26.49], [1.71, 6.42, 26.5], [4.6, 1.78, 27.06], [4.59, 7.04, 27.07], [3.01, 8.81, 28.04], [1.15, 1.24, 28.94], [1.12, 7.61, 28.95], [1.96, 0.0, 29.08], [2.59, -0.01, 30.4], [1.56, 4.22, 43.16], [1.95, 6.95, 42.58], [3.24, 4.84, 41.69], [4.28, 7.0, 41.31], [0.86, 4.81, 40.55], [2.01, 7.01, 39.8], [3.16, 4.8, 39.22], [4.31, 7.01, 38.52], [0.86, 4.8, 37.8], [2.01, 7.01, 37.21], [3.17, 4.81, 36.45], [4.32, 7.01, 35.7], [0.86, 4.81, 35.17], [2.03, 6.98, 34.33], [3.13, 4.66, 33.76], [4.41, 7.18, 33.18], [0.82, 4.82, 32.42], [3.06, 5.93, 31.76], [3.86, 8.63, 43.16], [4.25, 2.54, 42.58], [0.94, 0.43, 41.69], [1.98, 2.59, 41.31], [3.16, 0.4, 40.55], [4.31, 2.59, 39.8], [0.86, 0.39, 39.22], [2.01, 2.59, 38.52], [3.16, 0.39, 37.8], [4.31, 2.6, 37.21], [0.85, 0.4, 36.41], [2.02, 2.59, 35.75], [3.14, 0.38, 35.12], [4.31, 2.59, 34.51], [0.86, 0.49, 33.52], [2.04, 2.61, 33.12], [3.13, 0.46, 32.29], [-0.17, 2.55, 31.86]], "largest_force_eV_per_A": 0.15}, "notes_on_the_results": {"warnings": ["The joined cell has rearranged, moving an atom of Si in TiSi₂ by 1.5 Å, and another search could end elsewhere.", "Alone, the slab of TiSi₂ has rearranged, moving an atom of Si by 1.3 Å, much as in the joined cell. Its bare levels are that slab's, and the work is measured against it."]}, "run_times": ["structure search with the learned potential PET-MAD and D3 (96 atoms): 249 s on 16 vCPUs (AMD EPYC).", "r²SCAN+rVV10 potentials and edges of a bulk crystal in our DFT code (20 atoms): 8 s on 16 vCPUs (AMD EPYC).", "HSE06 band edges of a bulk crystal in our DFT code (20 atoms): 12 s on 16 vCPUs (Intel Xeon).", "r²SCAN+rVV10 relaxation of a slab in our DFT code, 3 runs (36 to 96 atoms): 63 to 643 s each on 16 vCPUs (AMD EPYC, Intel Xeon).", "r²SCAN+rVV10 single point of a slab in our DFT code, 3 runs (36 to 96 atoms): 19 to 243 s each on 16 vCPUs (Intel Xeon)."]}